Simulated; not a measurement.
{"material": "P6₃mc AlN(10-10) on P6₃22 BaAl₂O₄(0001)", "family": "junctions of semiconductors and insulators", "design": {"substrate": "BaAl2O4", "film": "AlN", "fit": 1}, "method": "One abrupt interface between two stoichiometric slabs in vacuum, at 0 K, with the film strained to the substrate. Each crystal was relaxed beforehand in r²SCAN+rVV10 in VASP. The learned potential PET-MAD ranked its faces and endings, and with D3 chose the arrangement, and but for a ferromagnet set the film's thinning and inner displacements and each slab's far face, which DFT holds as they are. r²SCAN+rVV10 in our DFT code (PAW, 480 eV, dipole correction) relaxed up to 6 Å on each side of the interface, and the same atoms of each slab alone, for up to three pairs of endings. The values are those of the pair with the highest work of separation less what its two cuts cost in the potential. Band edges are those of the unstrained bulk crystals in HSE06, plus any spin–orbit shift from r²SCAN in VASP, lined up by the atoms' potentials in each slab's middle, and followed to the interface along any field there.", "check_against_measurements": {"summary": "The valence offsets were compared with published measurements on 103 pairs, whatever face was measured, and the conduction offsets on 40, many of them derived from measured gaps. They were 0.91 and 0.93 eV off (root mean square). Half of the valence offsets were within 0.38 eV, but 19 missed by over 1 eV, and the worst by 3.9 eV. Sorted afterwards, those with a face that is said to be made neutral by a partly filled plane, or with a warning of a field, did no better than predicting no change, and those with a gap of over 6 eV were about 1.2 eV off. The work and the dipole are unchecked. About a fifth of the library was added after this comparison: most of its magnets, ordered alloys and semimetals, every crystal of over 24 atoms, and those with Pr, Nd or a noble gas.", "properties": {"valence offset": {"bar": "missed, with a mean error in a change of 0.92 eV, against a bar of 0.35 and 1.76 for predicting no change", "least_change_taken_as_resolved": "0.95 eV"}, "conduction offset": {"bar": "missed, with a mean error in a change of 0.70 eV, against a bar of 0.35 and 1.42 for predicting no change", "least_change_taken_as_resolved": "0.95 eV"}}}, "known_limit": "Where a line on other endings gives only their values, their warnings weren't printed. Such an ending may have a field, charge in its bands, next to no gap or rearranged atoms, as about half of those in a test of junctions did.", "warnings": ["Nothing tests whether the two crystals would react, or whether this interface could be grown. Other faces, endings or oxygen contents can give very different values."], "substrate": {"formula": "BaAl2O4", "space_group": "P6_322", "lattice_lengths_A": [5.183, 5.183, 8.867], "face": "(0001)", "cells_in_the_ending": 1, "outer_planes_before_relaxing": "Al, O₃ at 0.5 Å, Al at 1.0 Å, BaO at 2.7 Å", "hse06_gap_eV": 5.63, "spin_orbit_coupling_included": true, "bare_ionisation_energy_eV": 7.17, "bare_electron_affinity_eV": 1.54}, "film": {"formula": "AlN", "space_group": "P6_3mc", "lattice_lengths_A": [3.102, 3.102, 4.972], "face": "(10-10)", "cells_in_the_ending": 1, "outer_planes_before_relaxing": "AlN, AlN at 0.9 Å, AlN at 2.7 Å", "hse06_gap_eV": 5.64, "spin_orbit_coupling_included": false, "bare_ionisation_energy_eV": 6.92, "bare_electron_affinity_eV": 1.28}, "fit": "3 cells of AlN(10-10) on 2 of BaAl₂O₄(0001), with [0001] along [11-20], in 46.5 Å² and 154 atoms; the film is strained by +4.3% and −3.5% in the plane and +0.2% along its normal", "values": {"valence_offset_eV": 1.03, "conduction_offset_eV": 1.04, "work_of_separation_J_per_m2": 2.8, "shortest_distance_across_A": 1.79, "interface_dipole_eV": 0.78, "alignment": "staggered (type II), with the lower conduction edge in BaAl₂O₄ and the higher valence edge in AlN"}, "standard_errors": {}, "definitions": {"valence_offset_eV": "The film's valence edge less the substrate's.", "conduction_offset_eV": "The film's conduction edge less the substrate's.", "work_of_separation_J_per_m2": "The energy to part the interface into two relaxed slabs, with the film still strained.", "shortest_distance_across_A": "The shortest distance between an atom of the substrate and one of the film.", "interface_dipole_eV": "How far joining raises the film's levels against the substrate's, from where a common vacuum level puts them."}, "search": ["the learned potential PET-MAD, with D3's dispersion, relaxed 32 placings of 2 pairs of endings, and has a work of separation of 2.86 J/m² for this one", "BaAl₂O₄ ends, before relaxing and in one cell of its face, in Al, O₃ at 0.5 Å, Al at 1.0 Å, BaO at 2.7 Å", "AlN ends, before relaxing and in one cell of its face, in AlN, AlN at 0.9 Å, AlN at 2.7 Å"], "other_endings": ["in the same DFT with BaAl₂O₄ ending in BaO, Al at 1.7 Å, O₃ at 2.2 Å, Al at 2.7 Å, which ranks 1.10 J/m² behind: valence offset +2.01 eV, conduction offset +2.02 eV, dipole +2.80 eV and work of separation 1.70 J/m²"], "bonding": "shortest distance across 1.79 Å (Al–O, the film's atom first); contacts within 1.17 times their covalent radii and 0.7 Å of both atoms' shortest: Al–O 6.4 per nm² at 1.79–1.85 Å, N–Al 6.4 per nm² at 1.92–2.10 Å, Al–Al 4.3 per nm² at 2.52–2.73 Å", "structure": {"cell_A": [[5.183, 0.0, 0.0], [0.0, 8.978, 0.0], [0.0, 0.0, 53.76]], "symbols": "Ba O Al O O O Al Ba O Al O O O Al Ba O Al O O O Al Ba O Al O O O Al Ba O Al O O O Al Ba O Al O O O Al Ba O Al O O O Al Ba O Al O O O Al Ba O Al O O O Al Ba O Al O O O Al Al N Al N Al N Al N Al N Al N Al N Al N Al N Al N Al N Al N Al N Al N Al N Al N Al N Al N Al N Al N Al N Al N Al N Al N Al N Al N Al N Al N Al N Al N Al N Al N Al N Al N Al N Al N Al N Al N Al N Al N Al N Al N", "substrate_atoms": 70, "positions_from_the_learned_potential_A": [[5.18, 8.98, 7.56], [2.6, 1.5, 7.3], [2.59, 1.5, 9.03], [3.5, 2.91, 9.61], [0.91, 1.58, 9.6], [0.77, 4.5, 9.61], [5.18, 2.99, 10.09], [5.18, 0.0, 11.83], [0.0, 2.99, 11.83], [-0.0, 2.99, 13.57], [4.41, 4.49, 14.04], [4.27, 1.58, 14.04], [1.68, 2.91, 14.04], [2.59, 1.5, 14.52], [0.0, 0.0, 16.26], [2.59, 1.5, 16.26], [2.59, 1.5, 18.0], [3.5, 2.91, 18.48], [0.91, 1.58, 18.48], [0.77, 4.49, 18.48], [-0.0, 2.99, 18.96], [0.0, 0.0, 20.69], [-0.0, 2.99, 20.69], [-0.0, 2.99, 22.43], [4.41, 4.49, 22.91], [4.27, 1.58, 22.91], [1.68, 2.91, 22.91], [2.54, 1.5, 23.41], [5.12, 8.96, 25.11], [2.05, 1.55, 25.1], [2.45, 1.52, 26.8], [3.61, 2.81, 26.74], [0.98, 1.75, 27.81], [0.73, 4.39, 27.74], [4.63, 3.01, 28.06], [2.59, 4.49, 7.56], [0.01, 5.98, 7.3], [5.18, 5.99, 9.03], [0.9, 7.4, 9.61], [3.51, 6.07, 9.6], [3.36, 0.01, 9.61], [2.59, 7.48, 10.09], [2.59, 4.49, 11.83], [2.59, 7.48, 11.83], [2.59, 7.48, 13.57], [1.82, 0.0, 14.04], [1.68, 6.07, 14.04], [4.27, 7.4, 14.04], [-0.0, 5.99, 14.52], [2.59, 4.49, 16.26], [-0.0, 5.99, 16.26], [-0.0, 5.99, 18.0], [0.91, 7.4, 18.48], [3.5, 6.07, 18.48], [3.36, 0.0, 18.48], [2.59, 7.48, 18.96], [2.59, 4.49, 20.69], [2.59, 7.48, 20.69], [2.59, 7.48, 22.43], [1.82, 0.0, 22.91], [1.68, 6.07, 22.91], [4.27, 7.4, 22.91], [0.04, 5.98, 23.43], [2.64, 4.46, 25.03], [0.4, 5.94, 25.18], [0.18, 5.87, 26.92], [1.17, 7.15, 27.8], [3.65, 6.12, 26.9], [3.18, 8.93, 26.96], [3.0, 7.44, 27.77], [3.24, 5.95, 46.27], [1.49, 5.95, 46.46], [0.82, 4.45, 45.69], [4.07, 4.46, 45.63], [3.36, 4.46, 43.79], [1.45, 4.46, 43.83], [0.8, 2.96, 42.93], [4.04, 2.96, 42.92], [3.37, 5.95, 41.14], [1.44, 5.95, 41.15], [0.78, 4.46, 40.23], [4.03, 4.46, 40.22], [3.37, 4.46, 38.45], [1.44, 4.46, 38.46], [0.78, 2.96, 37.54], [4.03, 2.96, 37.53], [3.37, 5.95, 35.76], [1.44, 5.95, 35.77], [0.78, 4.46, 34.85], [4.03, 4.46, 34.84], [3.37, 4.47, 33.09], [1.45, 4.46, 33.09], [0.77, 2.96, 32.2], [4.04, 2.96, 32.23], [3.38, 5.89, 30.34], [1.45, 5.98, 30.4], [0.8, 4.49, 29.59], [4.1, 4.35, 29.56], [3.24, 8.94, 46.27], [1.49, 8.94, 46.46], [0.82, 7.45, 45.69], [4.07, 7.45, 45.63], [3.36, 7.45, 43.79], [1.45, 7.45, 43.83], [0.8, 5.95, 42.93], [4.04, 5.95, 42.92], [3.37, 8.95, 41.14], [1.44, 8.94, 41.15], [0.78, 7.45, 40.23], [4.03, 7.45, 40.22], [3.37, 7.45, 38.45], [1.44, 7.45, 38.46], [0.78, 5.95, 37.54], [4.03, 5.95, 37.53], [3.37, 8.95, 35.76], [1.44, 8.94, 35.77], [0.78, 7.45, 34.85], [4.03, 7.45, 34.84], [3.38, 7.45, 33.05], [1.44, 7.45, 33.08], [0.78, 5.95, 32.18], [4.03, 5.95, 32.14], [3.39, 0.03, 30.31], [1.44, 8.91, 30.34], [0.64, 7.43, 29.51], [3.93, 7.45, 29.44], [3.24, 2.96, 46.27], [1.49, 2.96, 46.46], [0.82, 1.46, 45.69], [4.07, 1.46, 45.63], [3.36, 1.46, 43.79], [1.45, 1.46, 43.83], [0.8, 8.94, 42.93], [4.04, 8.94, 42.92], [3.37, 2.96, 41.14], [1.44, 2.96, 41.15], [0.78, 1.46, 40.23], [4.03, 1.46, 40.22], [3.37, 1.46, 38.45], [1.44, 1.46, 38.46], [0.78, 8.94, 37.54], [4.03, 8.95, 37.53], [3.37, 2.96, 35.76], [1.44, 2.96, 35.77], [0.78, 1.46, 34.85], [4.03, 1.46, 34.84], [3.38, 1.45, 33.09], [1.44, 1.45, 33.08], [0.78, 8.94, 32.16], [4.03, 8.95, 32.12], [3.37, 2.96, 30.49], [1.47, 2.96, 30.43], [0.79, 1.45, 29.56], [4.1, 1.58, 29.5]], "relaxed_positions_A": [[5.18, 8.98, 7.56], [2.6, 1.5, 7.3], [2.59, 1.5, 9.03], [3.5, 2.91, 9.61], [0.91, 1.58, 9.6], [0.77, 4.5, 9.61], [5.18, 2.99, 10.09], [5.18, 0.0, 11.83], [0.0, 2.99, 11.83], [0.0, 2.99, 13.57], [4.41, 4.49, 14.04], [4.27, 1.58, 14.04], [1.68, 2.91, 14.04], [2.59, 1.5, 14.52], [0.0, 0.0, 16.26], [2.59, 1.5, 16.26], [2.59, 1.5, 18.0], [3.5, 2.91, 18.48], [0.91, 1.58, 18.48], [0.77, 4.49, 18.48], [0.0, 2.99, 18.96], [0.0, 0.0, 20.69], [0.0, 2.99, 20.69], [0.0, 2.99, 22.43], [4.41, 4.49, 22.91], [4.27, 1.58, 22.91], [1.68, 2.91, 22.91], [2.54, 1.5, 23.41], [5.12, 8.97, 25.08], [2.05, 1.54, 25.1], [2.45, 1.52, 26.8], [3.61, 2.82, 26.74], [0.98, 1.75, 27.81], [0.73, 4.39, 27.74], [4.62, 3.01, 28.07], [2.59, 4.49, 7.56], [0.01, 5.98, 7.3], [5.18, 5.99, 9.03], [0.9, 7.4, 9.61], [3.51, 6.07, 9.6], [3.36, 0.01, 9.61], [2.59, 7.48, 10.09], [2.59, 4.49, 11.83], [2.59, 7.48, 11.83], [2.59, 7.48, 13.57], [1.82, 0.0, 14.04], [1.68, 6.07, 14.04], [4.27, 7.4, 14.04], [0.0, 5.99, 14.52], [2.59, 4.49, 16.26], [0.0, 5.99, 16.26], [0.0, 5.99, 18.0], [0.91, 7.4, 18.48], [3.5, 6.07, 18.48], [3.36, 0.0, 18.48], [2.59, 7.48, 18.96], [2.59, 4.49, 20.69], [2.59, 7.48, 20.69], [2.59, 7.48, 22.43], [1.82, 0.0, 22.91], [1.68, 6.07, 22.91], [4.27, 7.4, 22.91], [0.04, 5.98, 23.43], [2.64, 4.46, 25.01], [0.4, 5.94, 25.18], [0.18, 5.87, 26.91], [1.17, 7.15, 27.8], [3.65, 6.11, 26.9], [3.18, 8.94, 26.96], [3.0, 7.44, 27.77], [3.24, 5.95, 46.3], [1.49, 5.95, 46.49], [0.82, 4.45, 45.72], [4.07, 4.46, 45.66], [3.36, 4.46, 43.82], [1.45, 4.46, 43.86], [0.8, 2.96, 42.96], [4.04, 2.96, 42.94], [3.37, 5.95, 41.17], [1.44, 5.95, 41.18], [0.78, 4.46, 40.26], [4.03, 4.46, 40.25], [3.37, 4.46, 38.48], [1.44, 4.46, 38.49], [0.78, 2.96, 37.57], [4.03, 2.96, 37.56], [3.37, 5.95, 35.79], [1.44, 5.95, 35.8], [0.78, 4.46, 34.88], [4.03, 4.46, 34.87], [3.38, 4.47, 33.11], [1.44, 4.46, 33.11], [0.77, 2.96, 32.21], [4.04, 2.96, 32.25], [3.38, 5.89, 30.35], [1.44, 5.98, 30.41], [0.8, 4.49, 29.58], [4.1, 4.35, 29.56], [3.24, 8.94, 46.3], [1.49, 8.94, 46.49], [0.82, 7.45, 45.72], [4.07, 7.45, 45.66], [3.36, 7.45, 43.82], [1.45, 7.45, 43.86], [0.8, 5.95, 42.96], [4.04, 5.95, 42.94], [3.37, 8.95, 41.17], [1.44, 8.94, 41.18], [0.78, 7.45, 40.26], [4.03, 7.45, 40.25], [3.37, 7.45, 38.48], [1.44, 7.45, 38.49], [0.78, 5.95, 37.57], [4.03, 5.95, 37.56], [3.37, 8.95, 35.79], [1.44, 8.94, 35.8], [0.78, 7.45, 34.88], [4.03, 7.45, 34.87], [3.38, 7.45, 33.07], [1.44, 7.45, 33.1], [0.78, 5.95, 32.19], [4.03, 5.95, 32.15], [3.39, 0.03, 30.32], [1.44, 8.91, 30.35], [0.64, 7.43, 29.51], [3.93, 7.45, 29.45], [3.24, 2.96, 46.3], [1.49, 2.96, 46.49], [0.82, 1.46, 45.72], [4.07, 1.46, 45.66], [3.36, 1.46, 43.82], [1.45, 1.46, 43.86], [0.8, 8.94, 42.96], [4.04, 8.94, 42.94], [3.37, 2.96, 41.17], [1.44, 2.96, 41.18], [0.78, 1.46, 40.26], [4.03, 1.46, 40.25], [3.37, 1.46, 38.48], [1.44, 1.46, 38.49], [0.78, 8.94, 37.57], [4.03, 8.95, 37.56], [3.37, 2.96, 35.79], [1.44, 2.96, 35.8], [0.78, 1.46, 34.88], [4.03, 1.46, 34.87], [3.38, 1.45, 33.1], [1.44, 1.45, 33.1], [0.78, 8.94, 32.17], [4.03, 8.95, 32.13], [3.38, 2.96, 30.5], [1.47, 2.97, 30.44], [0.79, 1.45, 29.56], [4.1, 1.58, 29.51]], "largest_force_eV_per_A": 0.079}, "run_times": ["structure search with the learned potential PET-MAD and D3 (154 atoms): 396 s on 16 vCPUs (AMD EPYC).", "r²SCAN+rVV10 potentials and edges of a bulk crystal in our DFT code, 2 runs (4 to 14 atoms): 4 to 6 s each on 16 vCPUs (AMD EPYC).", "HSE06 band edges of a bulk crystal in our DFT code, 2 runs (4 to 14 atoms): 8 to 11 s each on 16 vCPUs (AMD EPYC, Intel Xeon).", "r²SCAN+rVV10 relaxation of a slab in our DFT code, 5 runs (70 to 154 atoms): 33 to 201 s each on 16 vCPUs (AMD EPYC).", "r²SCAN+rVV10 single point of a slab in our DFT code, 5 runs (70 to 154 atoms): 33 to 222 s each on 16 vCPUs (AMD EPYC, Intel Xeon)."]}